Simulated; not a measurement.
{"material": "P4₂/mbc PdSe(001) on F-43m InP(100)", "family": "junctions of semiconductors and insulators", "design": {"substrate": "InP", "film": "PdSe", "fit": 1}, "method": "One abrupt interface between two stoichiometric slabs in vacuum, at 0 K, with the film strained to the substrate. Indices are on the axes of each space group's standard setting. Each crystal was relaxed beforehand in r²SCAN+rVV10 in VASP. The learned potential PET-MAD ranked its faces and endings, and with D3 chose the arrangement, and but for magnetic metals and some other magnets set the film's thinning and inner displacements and each slab's far face, which DFT holds as they are. r²SCAN+rVV10 in our DFT code (PAW, 480 eV, dipole correction) relaxed up to 6 Å on each side of the interface, and the same atoms of each slab alone, for up to three pairs of endings. The values are those of the pair with the highest work of separation less the cost of its two cuts, which is the potential's less what the bare slabs gain in DFT. Band edges are those of the unstrained bulk crystals in HSE06, plus any spin–orbit shift from r²SCAN in VASP, lined up by the atoms' potentials in each slab's middle, and followed to the interface along any field there.", "check_against_measurements": {"summary": "The valence offsets were compared with published measurements on 103 pairs, whatever face was measured, and the conduction offsets on 40, many of them derived from measured gaps. They were 0.91 and 0.93 eV off (root mean square). Half of the valence offsets were within 0.38 eV, but 19 missed by over 1 eV, and the worst by 3.9 eV. Sorted afterwards, those with a face that is said to be made neutral by a partly filled plane, or with a warning of a field, did no better than predicting no change, and those with a gap of over 6 eV were about 1.2 eV off. The work and the dipole are unchecked. About a fifth of the library was added after this comparison: most of its magnets, ordered alloys and semimetals, every crystal of over 24 atoms, and those with Pr, Nd or a noble gas.", "properties": {"valence offset": {"bar": "missed, with a mean error in a change of 0.92 eV, against a bar of 0.35 and 1.76 for predicting no change", "least_change_taken_as_resolved": "0.95 eV"}, "conduction offset": {"bar": "missed, with a mean error in a change of 0.70 eV, against a bar of 0.35 and 1.42 for predicting no change", "least_change_taken_as_resolved": "0.95 eV"}}}, "known_limit": "Our DFT code often warns that a k-mesh, which is shifted off Γ, lacks the crystal's symmetry. For 107 bulk crystals with that warning, the HSE06 gaps were within 0.1 eV of VASP's. Its effect on the slabs is untested.", "warnings": ["Only those faces of PdSe that have small cells were tried, so it may have one of lower energy.", "Nothing tests how far the two crystals would react in time, or whether this interface could be grown. Other faces, endings or oxygen contents can give very different values."], "caution": "Some of these results are doubtful; see the notes after them.", "substrate": {"formula": "InP", "space_group": "F-43m", "lattice_lengths_A": [5.886, 5.886, 5.886], "face": "(100)", "cells_in_the_ending": 2, "outer_planes_before_relaxing": "In, P₂ at 1.5 Å, In₂ at 2.9 Å", "on_the_relaxed_bare_face": "each element's outermost atom lies at a depth of 0.0 Å for In and 0.3 Å for P", "hse06_gap_eV": 1.38, "r2scan_rvv10_gap_without_spin_orbit_coupling_eV": 1.06, "spin_orbit_coupling_included": true, "bare_ionisation_energy_eV": 5.14, "bare_electron_affinity_eV": 3.76}, "film": {"formula": "PdSe", "space_group": "P4_2/mbc", "lattice_lengths_A": [11.649, 11.649, 7.026], "face": "(001)", "cells_in_the_ending": 1, "outer_planes_before_relaxing": "Pd₄, Pd₄Se₈ at 1.7 Å, Se₄ at 1.9 Å (the cut goes through a plane of Pd₈, and leaves it partly filled, with Pd₄)", "on_the_relaxed_bare_face": "each element's outermost atom lies at a depth of 0.0 Å for Pd and 0.2 Å for Se", "note": "The lattice lengths are the unstrained crystal's, and the bare levels the strained film's.", "hse06_gap_eV": 0.91, "r2scan_rvv10_gap_without_spin_orbit_coupling_eV": 0.36, "spin_orbit_coupling_included": true, "bare_ionisation_energy_eV": 5.96, "bare_electron_affinity_eV": 5.05}, "fit": "1 cell of PdSe(001) on 8 of InP(100), with [010] along [001], in 138.6 Å² and 296 atoms; the film is strained by +1.1% and +1.1% in the plane and −1.1% along its normal", "values": {"valence_offset_eV": -0.04, "conduction_offset_eV": -0.52, "work_of_separation_J_per_m2": 1.31, "shortest_distance_across_A": 2.25, "interface_dipole_eV": 0.78, "alignment": "between types I and II, as the two valence edges are nearly level"}, "standard_errors": {}, "definitions": {"valence_offset_eV": "The film's valence edge less the substrate's.", "conduction_offset_eV": "The film's conduction edge less the substrate's.", "work_of_separation_J_per_m2": "The energy to part the interface into two relaxed slabs, with the film still strained.", "shortest_distance_across_A": "The shortest distance between an atom of the substrate and one of the film.", "interface_dipole_eV": "How far joining raises the film's levels against the substrate's, from where a common vacuum level puts them."}, "search": ["the learned potential PET-MAD, with D3's dispersion, relaxed 32 placings of 2 pairs of endings, and has a work of separation of 1.34 J/m² for this one", "InP(100) is made neutral by a partly filled outer plane, and ends, before relaxing and in 2 cells of its face, in In, P₂ at 1.5 Å, In₂ at 2.9 Å", "PdSe ends, before relaxing and in one cell of its face, in Pd₄, Pd₄Se₈ at 1.7 Å, Se₄ at 1.9 Å (the cut goes through a plane of Pd₈, and leaves it partly filled, with Pd₄)"], "other_endings": ["in the same DFT with InP ending in P, In₂ at 1.5 Å, P₂ at 2.9 Å, which ranks 0.48 J/m² behind: valence offset −0.04 eV, conduction offset −0.51 eV, dipole +0.08 eV and work of separation 1.11 J/m², with a bare ionisation energy of 5.84 eV for InP and Se–P nearest across (its joined cell's furthest atom, of P, moved 2.46 Å; less sure, for a field in a slab, next to no gap in the joined cell, states deep in a bare slab's gap, a rearranged joined cell and a rearranged bare slab)"], "bonding": "shortest distance across 2.25 Å (Pd–P, the film's atom first); contacts within 1.17 times their covalent radii and 0.7 Å of both atoms' shortest: Pd–P 5.8 per nm² at 2.25–2.60 Å, Pd–In 4.3 per nm² at 2.62–2.87 Å, Se–In 5.1 per nm² at 2.65–2.90 Å", "structure": {"cell_A": [[8.324, 8.324, 0.0], [-8.324, 8.324, 0.0], [0.0, 0.0, 60.48]], "symbols": "In P P In In P P In In P P In In P P In In P P In In P P In In P P In In P P In In P P In In P P In In P P In In P P In In P P In In P P In In P P In In P P In In P P In In P P In In P P In In P P In In P P In In P P In In P P In In P P In In P P In In P P In In P P In In P P In In P P In In P P In In P P In In P P In Pd Pd Pd Pd Se Se Se Se Pd Pd Pd Pd Se Se Se Se Se Se Se Se Pd Pd Pd Pd Pd Pd Pd Pd Se Se Se Se Pd Pd Pd Pd Se Se Se Se Se Se Se Se Pd Pd Pd Pd Pd Pd Pd Pd Se Se Se Se Pd Pd Pd Pd Se Se Se Se Se Se Se Se Pd Pd Pd Pd Pd Pd Pd Pd Se Se Se Se Pd Pd Pd Pd Se Se Se Se Se Se Se Se Pd Pd Pd Pd Pd Pd Pd Pd Se Se Se Se Pd Pd Pd Pd Se Se Se Se Se Se Se Se Pd Pd Pd Pd Pd Pd Pd Pd Se Se Se Se Pd Pd Pd Pd Se Se Se Se Se Se Se Se Pd Pd Pd Pd Pd Pd Pd Pd Se Se Se Se Pd Pd Pd Pd Se Se Se Se Se Se Se Se Pd Pd Pd Pd", "substrate_atoms": 128, "positions_from_the_learned_potential_A": [[-0.0, 0.0, 7.22], [0.0, 5.95, 7.43], [0.0, 2.39, 7.43], [-6.24, 10.4, 8.98], [6.24, 10.4, 8.98], [-2.09, 4.16, 10.47], [2.09, 4.16, 10.47], [-0.0, 0.0, 11.93], [0.0, 4.16, 11.93], [-0.0, 6.24, 13.41], [0.0, 2.08, 13.41], [2.08, 2.08, 14.88], [-2.08, 2.08, 14.88], [-2.08, 4.16, 16.35], [2.08, 4.16, 16.35], [-0.0, 0.0, 17.82], [0.0, 4.16, 17.82], [-0.0, 6.24, 19.29], [0.0, 2.08, 19.29], [2.08, 2.08, 20.76], [-2.08, 2.08, 20.76], [-2.08, 4.16, 22.23], [2.08, 4.16, 22.23], [-0.0, 0.0, 23.71], [0.0, 4.16, 23.71], [0.01, 6.24, 25.17], [-0.08, 2.11, 25.19], [1.99, 2.09, 26.67], [2.14, 6.27, 26.59], [-2.21, 4.41, 28.19], [2.38, 4.18, 28.09], [0.16, 4.78, 29.25], [-4.16, 4.17, 7.22], [-4.16, 10.11, 7.43], [-4.16, 6.55, 7.43], [-2.08, 6.24, 8.98], [2.08, 14.57, 8.98], [-6.25, 8.32, 10.47], [-2.07, 8.32, 10.47], [-4.16, 4.16, 11.93], [-4.16, 8.32, 11.93], [-4.16, 10.41, 13.41], [-4.16, 6.24, 13.41], [-2.08, 6.24, 14.88], [-6.24, 6.24, 14.88], [-6.24, 8.32, 16.35], [-2.08, 8.32, 16.35], [-4.16, 4.16, 17.82], [-4.16, 8.32, 17.82], [-4.16, 10.41, 19.29], [-4.16, 6.24, 19.29], [-2.08, 6.24, 20.76], [-6.24, 6.24, 20.76], [-6.24, 8.32, 22.23], [-2.08, 8.32, 22.23], [-4.16, 4.16, 23.71], [-4.16, 8.32, 23.71], [-4.23, 10.39, 25.18], [-4.15, 6.27, 25.17], [-2.06, 6.41, 26.67], [-2.15, 10.36, 26.66], [-6.83, 8.21, 27.96], [-2.13, 8.42, 28.31], [-4.43, 7.8, 29.23], [4.16, 4.17, 7.22], [4.16, 10.11, 7.43], [4.16, 6.55, 7.43], [-2.08, 14.57, 8.98], [2.08, 6.24, 8.98], [2.07, 8.32, 10.47], [6.25, 8.32, 10.47], [4.16, 4.16, 11.93], [4.16, 8.32, 11.93], [4.16, 10.41, 13.41], [4.16, 6.24, 13.41], [6.24, 6.24, 14.88], [2.08, 6.24, 14.88], [2.08, 8.32, 16.35], [6.24, 8.32, 16.35], [4.16, 4.16, 17.82], [4.16, 8.32, 17.82], [4.16, 10.41, 19.29], [4.16, 6.24, 19.29], [6.24, 6.24, 20.76], [2.08, 6.24, 20.76], [2.08, 8.32, 22.23], [6.24, 8.32, 22.23], [4.16, 4.16, 23.71], [4.16, 8.32, 23.71], [4.26, 10.4, 25.2], [4.23, 6.25, 25.15], [-2.02, 14.39, 26.61], [-2.06, 2.2, 26.85], [1.82, 8.32, 28.04], [7.57, 8.08, 28.07], [4.14, 8.24, 28.82], [-0.0, 8.33, 7.22], [0.0, 14.27, 7.43], [0.0, 10.71, 7.43], [2.08, 10.4, 8.98], [-2.08, 10.4, 8.98], [-2.09, 12.48, 10.47], [2.09, 12.48, 10.47], [-0.0, 8.32, 11.93], [0.0, 12.49, 11.93], [-0.0, 14.57, 13.41], [0.0, 10.41, 13.41], [2.08, 10.41, 14.88], [-2.08, 10.41, 14.88], [-2.08, 12.49, 16.35], [2.08, 12.49, 16.35], [-0.0, 8.32, 17.82], [0.0, 12.49, 17.82], [-0.0, 14.57, 19.29], [0.0, 10.41, 19.29], [2.08, 10.41, 20.76], [-2.08, 10.41, 20.76], [-2.08, 12.49, 22.23], [2.08, 12.49, 22.23], [-0.0, 8.32, 23.71], [0.0, 12.49, 23.71], [-0.02, 14.53, 25.1], [-0.02, 10.42, 25.2], [2.14, 10.39, 26.62], [2.04, 14.46, 26.56], [-2.2, 12.39, 28.23], [2.35, 12.49, 28.12], [0.14, 12.13, 29.32], [-2.69, 3.39, 53.23], [-4.04, 5.71, 53.26], [5.32, 8.72, 52.9], [-3.77, 8.74, 52.92], [2.31, 13.32, 52.14], [-0.73, 4.18, 52.14], [-2.67, 10.71, 52.19], [4.22, 6.73, 52.16], [2.63, 8.64, 51.92], [0.72, 15.13, 51.84], [-1.08, 8.8, 51.96], [0.85, 2.36, 51.83], [7.57, 8.77, 52.06], [0.8, 10.32, 52.23], [-6.01, 8.71, 52.04], [0.75, 7.13, 52.25], [4.21, 10.54, 51.78], [-2.67, 6.92, 51.79], [2.64, 4.03, 51.92], [-1.06, 13.44, 51.92], [3.37, 12.23, 50.21], [-1.78, 5.27, 50.21], [5.65, 6.03, 50.3], [-4.06, 11.45, 50.31], [0.06, 11.81, 50.41], [1.54, 5.68, 50.41], [5.98, 9.53, 50.3], [-4.4, 7.97, 50.29], [-2.78, 6.98, 48.7], [4.38, 10.53, 48.7], [-0.95, 13.45, 48.79], [2.56, 4.06, 48.79], [-1.07, 8.77, 48.57], [0.82, 2.3, 48.61], [2.67, 8.74, 48.57], [0.78, 15.21, 48.6], [-5.91, 8.74, 48.58], [0.79, 7.16, 48.62], [7.51, 8.77, 48.59], [0.81, 10.34, 48.62], [-0.92, 4.0, 48.36], [2.52, 13.51, 48.36], [4.39, 6.98, 48.4], [-2.79, 10.53, 48.41], [-2.63, 3.14, 46.85], [-4.08, 6.05, 46.85], [-1.89, 12.21, 46.85], [3.5, 5.3, 46.85], [6.01, 8.0, 46.85], [-4.4, 9.51, 46.85], [1.55, 11.85, 46.85], [0.06, 5.65, 46.85], [2.56, 13.47, 45.28], [-0.95, 4.04, 45.28], [-2.79, 10.53, 45.28], [4.39, 6.98, 45.29], [2.68, 8.74, 45.11], [0.8, 15.2, 45.12], [-1.07, 8.76, 45.11], [0.82, 2.3, 45.13], [7.53, 8.76, 45.12], [0.81, 10.35, 45.1], [-5.93, 8.74, 45.12], [0.8, 7.16, 45.1], [4.41, 10.51, 44.95], [-2.8, 7.0, 44.94], [2.58, 4.02, 44.94], [-0.97, 13.49, 44.94], [3.51, 12.19, 43.38], [-1.9, 5.32, 43.38], [5.68, 6.06, 43.38], [-4.07, 11.45, 43.38], [0.05, 11.87, 43.38], [1.56, 5.63, 43.38], [6.03, 9.5, 43.38], [-4.42, 8.01, 43.37], [-2.8, 7.0, 41.81], [4.41, 10.51, 41.81], [-0.97, 13.49, 41.81], [2.58, 4.02, 41.81], [-1.07, 8.76, 41.65], [0.81, 2.31, 41.63], [2.68, 8.75, 41.64], [0.8, 15.2, 41.63], [-5.93, 8.75, 41.63], [0.8, 7.16, 41.65], [7.53, 8.76, 41.63], [0.81, 10.35, 41.65], [-0.95, 4.04, 41.47], [2.56, 13.47, 41.47], [4.39, 6.98, 41.47], [-2.79, 10.53, 41.47], [-2.63, 3.14, 39.9], [-4.08, 6.05, 39.9], [-1.89, 12.21, 39.9], [3.5, 5.3, 39.9], [6.01, 8.0, 39.9], [-4.4, 9.51, 39.9], [1.55, 11.85, 39.9], [0.06, 5.65, 39.9], [2.56, 13.47, 38.33], [-0.95, 4.04, 38.33], [-2.79, 10.53, 38.33], [4.39, 6.98, 38.34], [2.68, 8.74, 38.16], [0.8, 15.2, 38.17], [-1.07, 8.76, 38.16], [0.82, 2.3, 38.18], [7.53, 8.76, 38.17], [0.81, 10.35, 38.15], [-5.93, 8.74, 38.17], [0.8, 7.16, 38.16], [4.41, 10.51, 38.0], [-2.8, 7.0, 37.99], [2.58, 4.02, 37.99], [-0.97, 13.49, 37.99], [3.51, 12.19, 36.43], [-1.9, 5.32, 36.43], [5.68, 6.06, 36.43], [-4.07, 11.45, 36.43], [0.05, 11.87, 36.43], [1.56, 5.63, 36.43], [6.03, 9.5, 36.43], [-4.42, 8.01, 36.43], [-2.81, 6.98, 34.88], [4.37, 10.48, 34.88], [-0.95, 13.49, 34.87], [2.59, 4.03, 34.88], [-1.08, 8.74, 34.74], [0.84, 2.31, 34.65], [2.65, 8.74, 34.72], [0.83, 15.19, 34.67], [-5.86, 8.76, 34.64], [0.79, 7.14, 34.67], [7.57, 8.75, 34.73], [0.78, 10.32, 34.7], [-1.0, 4.0, 34.55], [2.49, 13.38, 34.54], [4.41, 7.02, 34.57], [-2.73, 10.56, 34.54], [-2.67, 2.97, 32.96], [-4.11, 5.94, 33.06], [-1.81, 12.21, 32.95], [3.55, 5.31, 33.04], [6.01, 8.08, 33.02], [-4.28, 9.55, 32.94], [1.49, 11.75, 32.9], [-0.03, 5.63, 32.95], [2.59, 13.45, 31.46], [-0.89, 3.86, 31.55], [-2.81, 10.65, 31.25], [4.46, 6.97, 31.42], [2.64, 8.63, 31.14], [0.98, 15.27, 31.52], [-1.23, 8.66, 30.66], [0.92, 2.27, 31.59], [7.68, 8.77, 31.42], [0.72, 10.2, 31.11], [-5.77, 8.8, 31.27], [0.62, 6.97, 30.96], [4.42, 10.48, 30.88], [-2.82, 6.49, 31.05], [2.49, 4.09, 31.25], [-0.83, 13.7, 31.22], [6.15, 6.48, 29.28], [-4.13, 12.07, 29.56], [6.38, 9.45, 29.41], [-4.15, 4.83, 29.53]], "relaxed_positions_A": [[-0.0, 0.0, 7.22], [0.0, 5.95, 7.43], [0.0, 2.39, 7.43], [-6.24, 10.4, 8.98], [6.24, 10.4, 8.98], [-2.09, 4.16, 10.47], [2.09, 4.16, 10.47], [0.0, 0.0, 11.93], [0.0, 4.16, 11.93], [0.0, 6.24, 13.41], [0.0, 2.08, 13.41], [2.08, 2.08, 14.88], [-2.08, 2.08, 14.88], [-2.08, 4.16, 16.35], [2.08, 4.16, 16.35], [0.0, 0.0, 17.82], [0.0, 4.16, 17.82], [0.0, 6.24, 19.29], [0.0, 2.08, 19.29], [2.08, 2.08, 20.76], [-2.08, 2.08, 20.76], [-2.08, 4.16, 22.23], [2.08, 4.16, 22.23], [0.0, 0.0, 23.71], [0.0, 4.16, 23.71], [0.02, 6.24, 25.16], [-0.1, 2.11, 25.22], [1.98, 2.15, 26.69], [2.15, 6.27, 26.57], [-2.2, 4.46, 28.21], [2.39, 4.22, 28.12], [0.16, 4.84, 29.3], [-4.16, 4.17, 7.22], [-4.16, 10.11, 7.43], [-4.16, 6.55, 7.43], [-2.08, 6.24, 8.98], [2.08, 14.57, 8.98], [-6.25, 8.32, 10.47], [-2.07, 8.32, 10.47], [-4.16, 4.16, 11.93], [-4.16, 8.32, 11.93], [-4.16, 10.41, 13.41], [-4.16, 6.24, 13.41], [-2.08, 6.24, 14.88], [-6.24, 6.24, 14.88], [-6.24, 8.32, 16.35], [-2.08, 8.32, 16.35], [-4.16, 4.16, 17.82], [-4.16, 8.32, 17.82], [-4.16, 10.41, 19.29], [-4.16, 6.24, 19.29], [-2.08, 6.24, 20.76], [-6.24, 6.24, 20.76], [-6.24, 8.32, 22.23], [-2.08, 8.32, 22.23], [-4.16, 4.16, 23.71], [-4.16, 8.32, 23.71], [-4.25, 10.39, 25.19], [-4.16, 6.28, 25.19], [-2.05, 6.44, 26.65], [-2.15, 10.32, 26.61], [-6.84, 8.25, 28.0], [-2.04, 8.42, 28.31], [-4.29, 7.71, 29.28], [4.16, 4.17, 7.22], [4.16, 10.11, 7.43], [4.16, 6.55, 7.43], [-2.08, 14.57, 8.98], [2.08, 6.24, 8.98], [2.07, 8.32, 10.47], [6.25, 8.32, 10.47], [4.16, 4.16, 11.93], [4.16, 8.32, 11.93], [4.16, 10.41, 13.41], [4.16, 6.24, 13.41], [6.24, 6.24, 14.88], [2.08, 6.24, 14.88], [2.08, 8.32, 16.35], [6.24, 8.32, 16.35], [4.16, 4.16, 17.82], [4.16, 8.32, 17.82], [4.16, 10.41, 19.29], [4.16, 6.24, 19.29], [6.24, 6.24, 20.76], [2.08, 6.24, 20.76], [2.08, 8.32, 22.23], [6.24, 8.32, 22.23], [4.16, 4.16, 23.71], [4.16, 8.32, 23.71], [4.25, 10.4, 25.2], [4.24, 6.25, 25.15], [-2.05, 14.33, 26.65], [-2.09, 2.25, 26.87], [1.89, 8.31, 28.07], [7.69, 7.99, 28.38], [4.24, 8.15, 28.79], [-0.0, 8.33, 7.22], [0.0, 14.27, 7.43], [0.0, 10.71, 7.43], [2.08, 10.4, 8.98], [-2.08, 10.4, 8.98], [-2.09, 12.48, 10.47], [2.09, 12.48, 10.47], [0.0, 8.32, 11.93], [0.0, 12.49, 11.93], [0.0, 14.57, 13.41], [0.0, 10.41, 13.41], [2.08, 10.41, 14.88], [-2.08, 10.41, 14.88], [-2.08, 12.49, 16.35], [2.08, 12.49, 16.35], [0.0, 8.32, 17.82], [0.0, 12.49, 17.82], [0.0, 14.57, 19.29], [0.0, 10.41, 19.29], [2.08, 10.41, 20.76], [-2.08, 10.41, 20.76], [-2.08, 12.49, 22.23], [2.08, 12.49, 22.23], [0.0, 8.32, 23.71], [0.0, 12.49, 23.71], [-0.03, 14.53, 25.14], [-0.0, 10.42, 25.2], [2.15, 10.37, 26.62], [2.04, 14.46, 26.61], [-2.19, 12.3, 28.24], [2.38, 12.47, 28.14], [0.16, 12.08, 29.32], [-2.69, 3.37, 53.27], [-4.04, 5.69, 53.3], [5.32, 8.7, 52.95], [-3.77, 8.72, 52.97], [2.31, 13.3, 52.18], [-0.73, 4.16, 52.18], [-2.67, 10.69, 52.24], [4.23, 6.72, 52.21], [2.63, 8.63, 51.97], [0.72, 15.11, 51.88], [-1.08, 8.78, 52.0], [0.85, 2.35, 51.88], [7.58, 8.75, 52.1], [0.8, 10.3, 52.27], [-6.01, 8.69, 52.08], [0.76, 7.11, 52.29], [4.21, 10.52, 51.82], [-2.67, 6.9, 51.83], [2.64, 4.01, 51.97], [-1.05, 13.42, 51.97], [3.37, 12.21, 50.26], [-1.78, 5.25, 50.26], [5.65, 6.01, 50.34], [-4.05, 11.43, 50.35], [0.06, 11.79, 50.45], [1.54, 5.66, 50.45], [5.98, 9.51, 50.35], [-4.4, 7.95, 50.34], [-2.78, 6.96, 48.74], [4.38, 10.51, 48.74], [-0.95, 13.43, 48.83], [2.56, 4.04, 48.83], [-1.07, 8.75, 48.61], [0.82, 2.28, 48.65], [2.68, 8.72, 48.62], [0.78, 15.19, 48.65], [-5.91, 8.72, 48.63], [0.79, 7.14, 48.67], [7.51, 8.75, 48.64], [0.81, 10.33, 48.66], [-0.92, 3.98, 48.41], [2.52, 13.49, 48.41], [4.4, 6.96, 48.45], [-2.79, 10.51, 48.45], [-2.63, 3.12, 46.9], [-4.08, 6.03, 46.89], [-1.89, 12.19, 46.9], [3.5, 5.28, 46.9], [6.01, 7.98, 46.9], [-4.4, 9.49, 46.89], [1.55, 11.83, 46.9], [0.06, 5.63, 46.9], [2.56, 13.45, 45.33], [-0.95, 4.02, 45.33], [-2.79, 10.51, 45.33], [4.4, 6.96, 45.33], [2.69, 8.72, 45.15], [0.8, 15.18, 45.16], [-1.07, 8.74, 45.15], [0.82, 2.28, 45.17], [7.54, 8.74, 45.17], [0.81, 10.33, 45.15], [-5.93, 8.72, 45.17], [0.8, 7.14, 45.15], [4.42, 10.49, 44.99], [-2.8, 6.98, 44.99], [2.58, 4.0, 44.99], [-0.97, 13.47, 44.99], [3.51, 12.17, 43.42], [-1.9, 5.3, 43.42], [5.68, 6.04, 43.42], [-4.06, 11.43, 43.42], [0.05, 11.85, 43.42], [1.56, 5.61, 43.42], [6.03, 9.48, 43.42], [-4.42, 7.99, 43.42], [-2.8, 6.98, 41.85], [4.41, 10.49, 41.85], [-0.97, 13.47, 41.85], [2.58, 4.0, 41.85], [-1.07, 8.74, 41.69], [0.81, 2.29, 41.67], [2.68, 8.73, 41.69], [0.8, 15.18, 41.68], [-5.93, 8.73, 41.68], [0.8, 7.14, 41.69], [7.53, 8.74, 41.68], [0.81, 10.33, 41.69], [-0.95, 4.02, 41.51], [2.56, 13.45, 41.52], [4.4, 6.96, 41.51], [-2.79, 10.51, 41.51], [-2.63, 3.12, 39.95], [-4.08, 6.03, 39.94], [-1.89, 12.19, 39.95], [3.5, 5.28, 39.95], [6.01, 7.98, 39.95], [-4.4, 9.49, 39.94], [1.55, 11.83, 39.95], [0.06, 5.63, 39.95], [2.56, 13.45, 38.38], [-0.95, 4.02, 38.38], [-2.79, 10.51, 38.38], [4.4, 6.96, 38.38], [2.69, 8.72, 38.2], [0.8, 15.18, 38.21], [-1.07, 8.74, 38.2], [0.82, 2.28, 38.22], [7.54, 8.74, 38.22], [0.81, 10.33, 38.2], [-5.93, 8.72, 38.22], [0.8, 7.14, 38.2], [4.42, 10.49, 38.04], [-2.8, 6.98, 38.04], [2.58, 4.0, 38.04], [-0.97, 13.47, 38.04], [3.51, 12.17, 36.47], [-1.9, 5.3, 36.47], [5.68, 6.04, 36.47], [-4.06, 11.43, 36.47], [0.05, 11.85, 36.47], [1.56, 5.61, 36.47], [6.03, 9.48, 36.47], [-4.42, 7.99, 36.47], [-2.8, 6.96, 34.92], [4.39, 10.47, 34.91], [-0.95, 13.48, 34.91], [2.59, 4.02, 34.91], [-1.07, 8.72, 34.79], [0.84, 2.28, 34.71], [2.66, 8.73, 34.76], [0.83, 15.18, 34.7], [-5.86, 8.74, 34.68], [0.79, 7.13, 34.72], [7.57, 8.74, 34.75], [0.79, 10.31, 34.74], [-0.98, 3.98, 34.59], [2.5, 13.37, 34.59], [4.42, 7.01, 34.59], [-2.73, 10.53, 34.57], [-2.63, 2.95, 32.98], [-4.1, 5.91, 33.08], [-1.81, 12.19, 32.99], [3.57, 5.29, 33.05], [6.02, 8.07, 33.01], [-4.26, 9.51, 32.96], [1.54, 11.72, 32.94], [-0.01, 5.63, 32.99], [2.61, 13.43, 31.49], [-0.8, 3.81, 31.61], [-2.78, 10.63, 31.29], [4.49, 6.96, 31.42], [2.7, 8.64, 31.13], [0.98, 15.23, 31.59], [-1.17, 8.72, 30.74], [0.98, 2.2, 31.58], [7.69, 8.73, 31.42], [0.78, 10.19, 31.15], [-5.73, 8.72, 31.27], [0.63, 7.01, 31.01], [4.46, 10.48, 30.87], [-2.74, 6.43, 31.13], [2.49, 4.08, 31.27], [-0.8, 13.63, 31.24], [6.14, 6.29, 29.33], [-4.11, 12.02, 29.6], [6.39, 9.53, 29.37], [-4.14, 4.86, 29.59]], "largest_force_eV_per_A": 0.073}, "notes_on_the_results": {"warnings": ["InP's bare levels, and so the dipole, are those of its partly filled plane, and may be far from a real surface's. So may the line-up, where the crystals hardly bond.", "Alone, the slab of PdSe has states deep in its gap, as a face that isn't fully reconstructed does. Its bare levels, the dipole and the work may therefore be far from a real surface's, and so may the line-up where the crystals hardly bond.", "The joined cell has next to no gap in r²SCAN, so the offsets depend on how the states there are filled.", "The joined cell has rearranged, moving an atom of P in InP by 1.5 Å and an atom of Pd in PdSe by 3.1 Å, and another search could end elsewhere.", "The crystals have begun to react or mix, and the values include that. These atoms have lost at least half of their shortest bonds to their own crystal, and are bonded to the other: 1 P of InP (from In to Pd) and 1 In of InP (from P to Pd).", "Alone, the slab of PdSe has rearranged, moving an atom of Pd by 4.0 Å. Its bare levels are that slab's, and the work is measured against it."]}, "run_times": ["structure search with the learned potential PET-MAD and D3 (296 atoms): 1,239 s on 16 vCPUs (AMD EPYC).", "r²SCAN+rVV10 potentials and edges of a bulk crystal in our DFT code, 2 runs (2 to 48 atoms): 13 to 15 s each on 16 vCPUs (AMD EPYC, Intel Xeon).", "HSE06 band edges of a bulk crystal in our DFT code (2 atoms): 19 s on 16 vCPUs (Intel Xeon).", "HSE06 band edges of a bulk crystal in our DFT code (48 atoms): 32 s on 60 vCPUs (AMD EPYC).", "r²SCAN+rVV10 relaxation of a slab in our DFT code, 2 runs (296 atoms): 2,530 to 2,769 s each on 60 vCPUs (AMD EPYC, Intel Xeon).", "r²SCAN+rVV10 single point of a slab in our DFT code, 2 runs (296 atoms): 423 to 489 s each on 60 vCPUs (Intel Xeon).", "r²SCAN+rVV10 relaxation of a slab in our DFT code, 3 runs (128 to 168 atoms): 150 to 2,877 s each on 16 vCPUs (AMD EPYC, Intel Xeon).", "r²SCAN+rVV10 single point of a slab in our DFT code, 3 runs (128 to 168 atoms): 63 to 267 s each on 16 vCPUs (AMD EPYC).", "r²SCAN+rVV10 relaxation of a slab in our DFT code, with no result as it stopped with an error, 4 runs: 629 to 907 s each on 16 vCPUs (Intel Xeon).", "r²SCAN+rVV10 single point of a slab in our DFT code, with no result as it stopped with an error, 4 runs: 634 to 1,004 s each on 16 vCPUs (Intel Xeon)."]}